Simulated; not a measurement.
{"formula": "Ba5RhSb2", "space_group": "Pbam", "property": "magnetic ground state among collinear orders", "method": {"name": "r²SCAN+rVV10", "program": "dft", "known_error": "On metals with no moment on V to Ni or in an f shell in our tests, it told rightly whether a magnet has a net moment or is an antiferromagnet in 4 of 7, gave moments to 7 of 18 that have no magnetic order, and made weak magnets' moments several times too large. Its competing phases and elements may have used any of our builds. Put on one zero, their energies agreed within 0.13 meV per atom in nine of ten, but about one magnetic run in fifty ended in another state."}, "notes": ["The values leave out spin–orbit coupling."], "values": {"magnetic_order": "none", "kind_of_order_is_decided_in_this_method": true, "net_moment_μB_per_formula_unit": 0.0}, "structure": {"cell": {"a": 8.861, "b": 13.639, "c": 5.084}, "sites": [["Ba", "2a", 0, 0, 0], ["Ba", "4g", 0.1373, 0.303, 0], ["Ba", "4h", 0.1864, 0.5739, 0.5], ["Rh", "2c", 0, 0.5, 0], ["Sb", "4h", 0.0738, 0.8301, 0.5]], "relaxed_in": "r²SCAN+rVV10", "starting_structure": "a guess, made by putting other elements into another crystal's structure, and relaxing or resizing it with learned potentials"}, "ground_state": {"method": "r²SCAN+rVV10", "program": "dft", "energy_above_hull_meV_per_atom": 0}, "notes_on_the_results": {"notes": ["No moments survive from a start with parallel spins."]}}